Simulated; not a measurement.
{"formula": "Y16Mg3Pd4Al", "space_group": "R3m", "property": "orbital make-up of the electronic states", "method": {"name": "r²SCAN, with Löwdin's projections of the states", "program": "our DFT code", "known_error": "In our tests on 61 crystals, our DFT code and VASP agreed within 0.05 eV on a centre and 1 point on a share nine times in ten, but another choice of orbitals often changes a share by 10 to 60% of itself, and typically moves a centre by 0.1 eV, or by 0.3 for an early metal's d and 0.7 for a metal's p."}, "notes": ["Our DFT code projects the states on free atoms' orbitals, made orthogonal by Löwdin's method, and our own script averages over energy, so counts and shares are approximate.", "A shell's centre is the mean energy of the middle 80% of its filled states, over all its element's atoms, and its marks are the means around their 10% and 90% points. Its count includes its share of the bonds, so a formally empty shell has one too.", "Energies are from the Fermi level, and states are counted down to −12 eV, or −17 for Y 4d and Al 3p. A shell may have gaps between its marks, so its centre is a mean and needn't be a level. Weight in a distant band can pull a mark far out, and the centre too.", "Densities of states are of both spins, and are converged to about 5%, except beside narrow peaks and in dips. Those at the Fermi level are averaged over about 0.1 eV, so beside a steep edge they take in its tail.", "The rest of the states lies in shells that aren't named, such as most elements' outer s, or in no orbital, as between the atoms. Most metals' empty p shells aren't projected on, so their neighbours' counts and shares take in part of that weight.", "The d shell of Y is wide enough to take in part of the neighbours' states, so its weight in the filled states and at the Fermi level can be too high."], "structure": {"cell": {"a": 9.79, "c": 23.854}, "sites": [["Y", "3a", 0, 0, 0], ["Y", "9b", 0.1217, 0.8783, 0.6625], ["Y", "9b", 0.1278, 0.8722, 0.4135], ["Y", "9b", 0.1973, 0.8027, 0.7998], ["Y", "9b", 0.2077, 0.7923, 0.9538], ["Y", "9b", 0.2105, 0.7895, 0.2052], ["Mg", "9b", 0.2287, 0.7713, 0.5413], ["Pd", "3a", 0, 0, 0.2057], ["Pd", "9b", 0.1423, 0.8577, 0.0646], ["Al", "3a", 0, 0, 0.7674]], "relaxed_in": "r²SCAN", "starting_structure": "a guess, made by putting other elements into another crystal's structure, and relaxing or resizing it with learned potentials"}, "values": {"filled_shells": {"Y 4d": {"electrons_per_atom": 2.1, "centre_eV": -1.28, "lower_mark_eV": -3.6, "upper_mark_eV": -0.2}, "Pd 4d": {"electrons_per_atom": 9.2, "centre_eV": -3.75, "lower_mark_eV": -4.1, "upper_mark_eV": -3.3}, "Al 3p": {"electrons_per_atom": 2.9, "centre_eV": -1.74, "lower_mark_eV": -3.7, "upper_mark_eV": -0.5}}, "states_at_the_fermi_level_per_eV_per_atom": 0.92, "mean_states_per_eV_per_atom_in_ranges_from_the_fermi_level": {"−1.5 to 0 eV": 0.77, "−0.3 to 0 eV": 0.99, "0 to 0.3 eV": 1.06, "0 to 1.5 eV": 1.07}, "shares_at_the_fermi_level_percent": {"Y 4d": 76, "Pd 4d": 2, "Al 3p": 2, "the rest": 20}, "states_at_the_fermi_level_per_eV_per_atom_of_its_element": {"Y 4d": 1.05, "Pd 4d": 0.11, "Al 3p": 0.41}}, "ground_state": {"method": "r²SCAN", "program": "our DFT code", "energy_above_hull_meV_per_atom": 0, "magnetic_order": "none"}, "notes_on_the_results": {"notes": ["Within 1.5 eV of the Fermi level the density of states, per eV and atom and averaged over about 0.1 eV, is highest (1.33) at +1.25 eV. Within 1.5 eV of the Fermi level it is lowest (0.39) at −1.40 eV."]}, "run_times": {"this_property": ["Our DFT code, r²SCAN single point with density of states (24 atoms, 5×5×5 k-mesh, 9×9×9 k-mesh for the density of states): 2.4 min on 16 vCPUs (AMD EPYC)."]}}